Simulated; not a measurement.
{"formula": "Ba3Bi(BO3)3", "space_group": "R-3", "property": "orbital make-up of the electronic states", "method": {"name": "r²SCAN, with Löwdin's projections of the states", "program": "our DFT code", "known_error": "In our tests on 61 crystals, our DFT code and VASP agreed within 0.05 eV on a centre and 1 point on a share nine times in ten, but another choice of orbitals often changes a share by 10 to 60% of itself, and typically moves a centre by 0.1 eV, or by 0.3 for an early metal's d and 0.7 for a metal's p."}, "notes": ["Our DFT code projects the states on free atoms' orbitals, made orthogonal by Löwdin's method, and our own script averages over energy, so counts and shares are approximate.", "A shell's centre is the mean energy of the middle 80% of its filled states, over all its element's atoms, and its marks are the means around their 10% and 90% points. Its count includes its share of the bonds, so a formally empty shell has one too.", "What a shell has below the lowest energy that is counted, as in the 2s bands of N, O and F, is left out, so its count can be short.", "Energies are from the valence-band top, and states are counted down to −12 eV, or −17 for Ba 5p and Bi 6s. A shell may have gaps between its marks, so its centre is a mean and needn't be a level. Weight in a distant band can pull a mark far out, and the centre too.", "The shares of the highest filled and the lowest empty state are means over any states that are degenerate with them. Those within 0.3 eV can differ, since a flatter band nearby can outweigh that state.", "The rest of the states lies in shells that aren't named, such as most elements' outer s, or in no orbital, as between the atoms. Most metals' empty p shells aren't projected on, so their neighbours' counts and shares take in part of that weight.", "The empty d shell of Ba is projected on for the shares, and not for the counts.", "The d shell of Ba is wide enough to take in part of the neighbours' states, so its weight in the filled states can be too high.", "These states are calculated without spin–orbit coupling, which would split Ba 5p and Bi 6p.", "The remaining notes are on the crystal's structure and ground state.", "With spin–orbit coupling a gap in r²SCAN is usually too narrow, so it needn't be nearer the real one than the gap without."], "values": {"filled_shells": {"Ba 5p": {"electrons_per_atom": 5.9, "centre_eV": -11.1, "lower_mark_eV": -11.3, "upper_mark_eV": -9.9}, "Bi 6s": {"electrons_per_atom": 1.8, "centre_eV": -8.35, "lower_mark_eV": -10.5, "upper_mark_eV": -0.5}, "Bi 6p": {"electrons_per_atom": 1.3, "centre_eV": -4.5, "lower_mark_eV": -6.6, "upper_mark_eV": -2.2}, "B 2p": {"electrons_per_atom": 1.1, "centre_eV": -4.48, "lower_mark_eV": -6.7, "upper_mark_eV": -3.2}, "O 2p": {"electrons_per_atom": 5.1, "centre_eV": -2.9, "lower_mark_eV": -5.8, "upper_mark_eV": -0.9}}, "shares_within_0.3_eV_of_the_valence_band_top_percent": {"O 2p": 80, "Bi 6s": 13, "Ba 5d": 2, "B 2p": 1, "the rest": 3}, "shares_within_0.3_eV_of_the_conduction_band_bottom_percent": {"Bi 6p": 52, "Ba 5d": 17, "O 2p": 17, "B 2p": 3, "the rest": 11}, "shares_of_the_highest_filled_state_percent": {"O 2p": 81, "Bi 6s": 14, "Ba 5d": 2, "B 2p": 1, "the rest": 3}, "shares_of_the_lowest_empty_state_percent": {"Bi 6p": 51, "Ba 5d": 19, "O 2p": 13, "B 2p": 5, "the rest": 11}}, "structure": {"cell": {"a": 12.983, "c": 9.657}, "sites": [["Ba", "18f", 0.0394, 0.4667, 0.3074], ["Bi", "3a", 0, 0, 0], ["Bi", "3b", 0, 0, 0.5], ["B", "18f", 0.0576, 0.1968, 0.2381], ["O", "18f", 0.0058, 0.2569, 0.1839], ["O", "18f", 0.0386, 0.879, 0.1554], ["O", "18f", 0.0535, 0.1775, 0.3804]], "relaxed_in": "r²SCAN", "starting_structure": "a guess, made by putting other elements into another crystal's structure, and relaxing or resizing it with learned potentials"}, "ground_state": {"method": "r²SCAN", "program": "our DFT code", "energy_above_hull_meV_per_atom": 0, "magnetic_order": "none"}, "notes_on_the_results": {"notes": ["The highest energy at which Ba 5p holds most of the states is −10.86 eV, and the next band begins 0.50 eV above that.", "The remaining notes are on the crystal's structure and ground state.", "Without spin–orbit coupling, a wide gap in r²SCAN of an oxide of Bi is typically within about 10% of the measured edge of absorption."]}, "run_times": {"this_property": ["Our DFT code, r²SCAN single point with density of states, 2 runs (32 atoms, 4×4×4 k-mesh, 8×8×8 k-mesh for the density of states): 57 to 58 s each on 16 vCPUs (AMD EPYC).", "Of these, the runs added for the analysis of the shells (methods run: r²SCAN) used 15 vCPU-minutes.", "Of these, the runs added for the analysis of the band edges (methods run: r²SCAN) used 15 vCPU-minutes.", "A calculation may also rest on runs that weren't added for it."]}}